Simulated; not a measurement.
{"formula": "Sr2Ga2SiO7", "space_group": "P2_1", "property": "infrared spectrum", "method": {"name": "r²SCAN, from the harmonic vibrations at Γ and the Born charges", "program": "dft", "known_error": "In our tests of r²SCAN on 200 measured infrared and Raman lines of 41 crystals, half of the frequencies were within 1.6% and nine in ten within 7%, soft ones worst, but no intensity was compared with a measurement."}, "notes": ["By symmetry, the optical modes are 35A + 34B, seen in both Raman and infrared spectra.", "Only a few kinds of bond are examined in naming a mode's motion, so it may also stretch others.", "The lines are at their harmonic, transverse frequencies. Stability away from Γ wasn't calculated. Intensities are areas, averaged over directions and for a mole of the formula as it's written. A relative one has the largest as 100. Brackets give the direction of the field that is absorbed. Only the main shares of the kinetic energy are given.", "The remaining notes are on the crystal's structure and ground state.", "The gap in r²SCAN is typically 20 to 30% too narrow, by our tests."], "values": {"infrared_active_lines": 69, "strongest_line_cm-1": 996, "its_intensity_km_per_mol": 597, "total_intensity_km_per_mol": 6661, "highest_polar_longitudinal_frequency_cm-1": 1033, "lines": [{"frequency_cm-1": 72, "symmetry": "A (∥ b)", "relative_intensity": 0, "raman_active": true, "kinetic_energy": "Sr 89%"}, {"frequency_cm-1": 80, "symmetry": "B (⊥ b)", "relative_intensity": 0, "raman_active": true, "kinetic_energy": "O 44%, Sr 38%, Ga 15%"}, {"frequency_cm-1": 86, "symmetry": "A (∥ b)", "relative_intensity": 0, "raman_active": true, "kinetic_energy": "Sr 48%, O 30%, Ga 20%"}, {"frequency_cm-1": 90, "symmetry": "B (⊥ b)", "relative_intensity": 4, "raman_active": true, "kinetic_energy": "Sr 73%, O 18%"}, {"frequency_cm-1": 115, "symmetry": "A (∥ b)", "relative_intensity": 6, "raman_active": true, "kinetic_energy": "Sr 53%, Ga 30%, O 15%"}, {"frequency_cm-1": 119, "symmetry": "A (∥ b)", "relative_intensity": 4, "raman_active": true, "kinetic_energy": "Sr 81%"}, {"frequency_cm-1": 122, "symmetry": "B (⊥ b)", "relative_intensity": 2, "raman_active": true, "kinetic_energy": "Sr 74%, Ga 17%"}, {"frequency_cm-1": 127, "symmetry": "A (∥ b)", "relative_intensity": 3, "raman_active": true, "kinetic_energy": "Sr 53%, Ga 30%, O 15%"}, {"frequency_cm-1": 131, "symmetry": "B (⊥ b)", "relative_intensity": 8, "raman_active": true, "kinetic_energy": "Sr 42%, Ga 37%, O 17%"}, {"frequency_cm-1": 132, "symmetry": "A (∥ b)", "relative_intensity": 0, "raman_active": true, "kinetic_energy": "Sr 56%, Ga 27%"}, {"frequency_cm-1": 135, "symmetry": "B (⊥ b)", "relative_intensity": 3, "raman_active": true, "kinetic_energy": "Sr 49%, Ga 33%"}, {"frequency_cm-1": 144, "symmetry": "A (∥ b)", "relative_intensity": 4, "raman_active": true, "kinetic_energy": "Sr 39%, Ga 35%, O 23%"}, {"frequency_cm-1": 147, "symmetry": "A (∥ b)", "relative_intensity": 0, "raman_active": true, "kinetic_energy": "Ga 42%, Sr 34%, O 20%"}, {"frequency_cm-1": 158, "symmetry": "B (⊥ b)", "relative_intensity": 14, "raman_active": true, "kinetic_energy": "Ga 47%, Sr 32%, O 21%"}, {"frequency_cm-1": 171, "symmetry": "A (∥ b)", "relative_intensity": 1, "raman_active": true, "kinetic_energy": "O 54%, Ga 28%"}, {"frequency_cm-1": 172, "symmetry": "B (⊥ b)", "relative_intensity": 0, "raman_active": true, "kinetic_energy": "O 49%, Ga 25%, Sr 17%"}, {"frequency_cm-1": 179, "symmetry": "A (∥ b)", "relative_intensity": 0, "raman_active": true, "kinetic_energy": "Ga 40%, O 33%, Sr 22%"}, {"frequency_cm-1": 182, "symmetry": "B (⊥ b)", "relative_intensity": 6, "raman_active": true, "kinetic_energy": "Sr 42%, O 34%, Ga 23%"}, {"frequency_cm-1": 186, "symmetry": "A (∥ b)", "relative_intensity": 0, "raman_active": true, "kinetic_energy": "O 47%, Sr 29%, Ga 22%"}, {"frequency_cm-1": 190, "symmetry": "B (⊥ b)", "relative_intensity": 2, "raman_active": true, "kinetic_energy": "Sr 56%, Ga 23%, O 21%"}, {"frequency_cm-1": 192, "symmetry": "B (⊥ b)", "relative_intensity": 9, "raman_active": true, "kinetic_energy": "Sr 47%, O 30%, Ga 20%"}, {"frequency_cm-1": 202, "symmetry": "A (∥ b)", "relative_intensity": 4, "raman_active": true, "kinetic_energy": "O 56%, Sr 18%, Si 17%"}, {"frequency_cm-1": 218, "symmetry": "B (⊥ b)", "relative_intensity": 28, "raman_active": true, "kinetic_energy": "O 50%, Ga 26%, Sr 20%"}, {"frequency_cm-1": 219, "symmetry": "A (∥ b)", "relative_intensity": 6, "raman_active": true, "kinetic_energy": "O 54%, Ga 39%"}, {"frequency_cm-1": 224, "symmetry": "A (∥ b)", "relative_intensity": 4, "raman_active": true, "kinetic_energy": "O 62%, Sr 18%"}, {"frequency_cm-1": 227, "symmetry": "B (⊥ b)", "relative_intensity": 4, "raman_active": true, "kinetic_energy": "O 72%, Ga 16%"}, {"frequency_cm-1": 233, "symmetry": "B (⊥ b)", "relative_intensity": 4, "raman_active": true, "kinetic_energy": "O 65%, Ga 23%"}, {"frequency_cm-1": 237, "symmetry": "B (⊥ b)", "relative_intensity": 42, "raman_active": true, "kinetic_energy": "O 69%"}, {"frequency_cm-1": 248, "symmetry": "A (∥ b)", "relative_intensity": 45, "raman_active": true, "kinetic_energy": "O 87%"}, {"frequency_cm-1": 261, "symmetry": "A (∥ b)", "relative_intensity": 1, "raman_active": true, "kinetic_energy": "O 96%"}, {"frequency_cm-1": 272, "symmetry": "B (⊥ b)", "relative_intensity": 8, "raman_active": true, "kinetic_energy": "Ga 44%, O 43%"}, {"frequency_cm-1": 275, "symmetry": "B (⊥ b)", "relative_intensity": 10, "raman_active": true, "kinetic_energy": "O 73%, Ga 23%"}, {"frequency_cm-1": 275, "symmetry": "A (∥ b)", "relative_intensity": 6, "raman_active": true, "kinetic_energy": "O 50%, Ga 44%"}, {"frequency_cm-1": 288, "symmetry": "A (∥ b)", "relative_intensity": 0, "raman_active": true, "kinetic_energy": "O 78%"}, {"frequency_cm-1": 307, "symmetry": "A (∥ b)", "relative_intensity": 32, "raman_active": true, "kinetic_energy": "O 81%"}, {"frequency_cm-1": 309, "symmetry": "B (⊥ b)", "relative_intensity": 15, "raman_active": true, "kinetic_energy": "O 87%"}, {"frequency_cm-1": 324, "symmetry": "B (⊥ b)", "relative_intensity": 0, "raman_active": true, "kinetic_energy": "O 71%, Ga 16%"}, {"frequency_cm-1": 336, "symmetry": "A (∥ b)", "relative_intensity": 31, "raman_active": true, "kinetic_energy": "O 81%, Ga 16%"}, {"frequency_cm-1": 336, "symmetry": "B (⊥ b)", "relative_intensity": 40, "raman_active": true, "kinetic_energy": "O 85%"}, {"frequency_cm-1": 356, "symmetry": "A (∥ b)", "relative_intensity": 4, "raman_active": true, "kinetic_energy": "O 76%, Ga 16%"}, {"frequency_cm-1": 378, "symmetry": "B (⊥ b)", "relative_intensity": 23, "raman_active": true, "kinetic_energy": "O 81%"}, {"frequency_cm-1": 454, "symmetry": "A (∥ b)", "relative_intensity": 16, "raman_active": true, "kinetic_energy": "O 87%"}, {"frequency_cm-1": 460, "symmetry": "B (⊥ b)", "relative_intensity": 7, "raman_active": true, "kinetic_energy": "O 90%"}, {"frequency_cm-1": 477, "symmetry": "A (∥ b)", "relative_intensity": 5, "raman_active": true, "kinetic_energy": "O 89%"}, {"frequency_cm-1": 490, "symmetry": "B (⊥ b)", "relative_intensity": 10, "raman_active": true, "kinetic_energy": "O 92%"}, {"frequency_cm-1": 501, "symmetry": "B (⊥ b)", "relative_intensity": 4, "raman_active": true, "kinetic_energy": "O 87%"}, {"frequency_cm-1": 506, "symmetry": "A (∥ b)", "relative_intensity": 4, "raman_active": true, "kinetic_energy": "O 76%, Ga 24%"}, {"frequency_cm-1": 511, "symmetry": "A (∥ b)", "relative_intensity": 3, "raman_active": true, "kinetic_energy": "O 82%, Ga 16%"}, {"frequency_cm-1": 520, "symmetry": "B (⊥ b)", "relative_intensity": 48, "raman_active": true, "kinetic_energy": "O 77%, Ga 23%"}, {"frequency_cm-1": 544, "symmetry": "A (∥ b)", "relative_intensity": 0, "raman_active": true, "kinetic_energy": "O 62%, Si 22%, Ga 16%"}, {"frequency_cm-1": 551, "symmetry": "B (⊥ b)", "relative_intensity": 2, "raman_active": true, "kinetic_energy": "O 64%, Si 23%"}, {"frequency_cm-1": 553, "symmetry": "A (∥ b)", "relative_intensity": 0, "raman_active": true, "kinetic_energy": "O 65%, Si 25%"}, {"frequency_cm-1": 566, "symmetry": "B (⊥ b)", "relative_intensity": 14, "raman_active": true, "kinetic_energy": "O 65%, Si 24%"}, {"frequency_cm-1": 620, "symmetry": "B (⊥ b)", "relative_intensity": 46, "raman_active": true, "kinetic_energy": "O 78%, Si 15%"}, {"frequency_cm-1": 621, "symmetry": "A (∥ b)", "relative_intensity": 2, "raman_active": true, "kinetic_energy": "O 80%, Si 16%"}, {"frequency_cm-1": 659, "symmetry": "A (∥ b)", "relative_intensity": 66, "raman_active": true, "kinetic_energy": "O 88%"}, {"frequency_cm-1": 683, "symmetry": "B (⊥ b)", "relative_intensity": 67, "raman_active": true, "kinetic_energy": "O 90%"}, {"frequency_cm-1": 696, "symmetry": "B (⊥ b)", "relative_intensity": 54, "raman_active": true, "kinetic_energy": "O 88%"}, {"frequency_cm-1": 698, "symmetry": "A (∥ b)", "relative_intensity": 3, "raman_active": true, "kinetic_energy": "O 90%"}, {"frequency_cm-1": 718, "symmetry": "B (⊥ b)", "relative_intensity": 31, "raman_active": true, "kinetic_energy": "O 87%"}, {"frequency_cm-1": 725, "symmetry": "A (∥ b)", "relative_intensity": 10, "raman_active": true, "kinetic_energy": "O 89%"}, {"frequency_cm-1": 848, "symmetry": "A (∥ b)", "relative_intensity": 53, "raman_active": true, "kinetic_energy": "O 65%, Si 35%", "motion": "stretches Si–O"}, {"frequency_cm-1": 865, "symmetry": "B (⊥ b)", "relative_intensity": 30, "raman_active": true, "kinetic_energy": "O 87%", "motion": "stretches Si–O"}, {"frequency_cm-1": 876, "symmetry": "A (∥ b)", "relative_intensity": 28, "raman_active": true, "kinetic_energy": "O 89%", "motion": "stretches Si–O"}, {"frequency_cm-1": 911, "symmetry": "B (⊥ b)", "relative_intensity": 57, "raman_active": true, "kinetic_energy": "O 68%, Si 32%", "motion": "stretches Si–O"}, {"frequency_cm-1": 931, "symmetry": "B (⊥ b)", "relative_intensity": 30, "raman_active": true, "kinetic_energy": "O 71%, Si 28%", "motion": "stretches Si–O"}, {"frequency_cm-1": 932, "symmetry": "A (∥ b)", "relative_intensity": 46, "raman_active": true, "kinetic_energy": "O 73%, Si 26%", "motion": "stretches Si–O"}, {"frequency_cm-1": 995, "symmetry": "A (∥ b)", "relative_intensity": 2, "raman_active": true, "kinetic_energy": "O 57%, Si 43%", "motion": "stretches Si–O"}, {"frequency_cm-1": 996, "symmetry": "B (⊥ b)", "relative_intensity": 100, "raman_active": true, "kinetic_energy": "O 56%, Si 44%", "motion": "stretches Si–O"}]}, "structure": {"cell": {"a": 5.315, "b": 7.971, "c": 7.98, "beta": 90.33}, "sites": [["Sr", "2a", -0.0002, 0, 0.4043], ["Sr", "2a", 0.0168, 0.3218, 0.0779], ["Ga", "2a", 0.4714, 0.5239, 0.893], ["Ga", "2a", 0.4982, 0.6654, 0.2556], ["Si", "2a", 0.4515, 0.8078, 0.6088], ["O", "2a", 0.194, 0.0238, 0.1134], ["O", "2a", 0.2477, 0.3069, 0.3954], ["O", "2a", 0.2985, 0.3342, 0.8189], ["O", "2a", 0.3015, 0.5823, 0.087], ["O", "2a", 0.3097, 0.7487, 0.433], ["O", "2a", 0.3195, 0.9904, 0.6499], ["O", "2a", 0.3288, 0.6826, 0.7486]], "relaxed_in": "r²SCAN", "starting_structure": "a guess, made by putting other elements into another crystal's structure, and relaxing or resizing it with learned potentials"}, "ground_state": {"method": "r²SCAN", "program": "dft", "energy_above_hull_meV_per_atom": 0, "magnetic_order": "none"}, "notes_on_the_results": {"notes": ["The Born charges, as means over directions and each element's atoms, are 2.47 for Sr, 2.62 for Ga, 2.97 for Si and −1.88 for O. A line's dipole needn't follow from the mean Born charges, since their principal values run from 2.07 to 3.06 for Ga and from −2.74 to −1.35 for O."]}, "run_times": {"this_property": ["r²SCAN DFPT Γ-point phonons, permittivity and Born charges with their ground state (24 atoms, 24 k-points, further k-points of its own for the field's response): 2.2 min on 16 vCPUs (Intel Xeon)."]}}